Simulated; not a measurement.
{"formula": "FeVSe4", "space_group": "Cm", "property": "magnetic ground state among collinear orders", "method": {"name": "r²SCAN+rVV10", "program": "dft", "known_error": "On metals of V to Ni other than oxides and halides in our tests, it told rightly whether a magnet has a net moment or is an antiferromagnet in 82 of 96, made strong magnets' net moments 14% too large on average, and gave moments to 13 of 22 that have no magnetic order. Its competing phases and elements may have used one too. Put on one zero, their energies agreed within 0.13 meV per atom in nine of ten, but about one magnetic run in fifty ended in another state."}, "notes": ["The moments are spins alone, and a site's is that within a sphere whose radius is about 0.4 of its atom's shortest bond.", "A label such as Se2 counts that element's sites, in the structure's order.", "Moments that are too large can reverse the polarisation's sign, as they do in iron.", "In our tests, without rVV10, r²SCAN made most magnetic metals' net moments too large, a few by over half. A weak moment can be several times too large, and even a large one may not be real.", "Without a U, r²SCAN+rVV10 can turn an insulating sulfide or selenide with moments into a metal, as r²SCAN did GaV₄S₈ in our tests, though most such metals had no gap in HSE06 either."], "caution": "Some of these results are doubtful; see the notes after them.", "values": {"magnetic_order": "ferrimagnetic", "kind_of_order_is_decided_in_this_method": false, "net_moment_μB_per_formula_unit": 0.87, "magnetisation_T": 0.086, "site_moments_μB": {"Fe": 1.8, "V": -0.75, "Se2": -0.05, "Se4": 0.04}, "spin_polarisation_at_fermi_level_percent": -26, "list_of_orders": [{"order": "spins opposed in all of the Fe–V pairs at 2.87 Å, none of the Fe–Fe pairs at 3.33 Å, none of the Fe–V pairs at 3.82 Å, all of the Fe–Fe pairs at 5.78 Å and all of the Fe–V pairs at 6.38 Å", "energy_meV_per_magnetic_atom": -3.1}, {"order": "spins opposed in all of the Fe–V pairs at 2.87 Å, none of the Fe–Fe pairs at 3.33 Å, none of the Fe–V pairs at 3.82 Å, all of the Fe–Fe pairs at 5.78 Å and none of the Fe–V pairs at 6.38 Å", "energy_meV_per_magnetic_atom": -3.0}, {"order": "spins opposed in all of the Fe–V pairs at 2.87 Å, none of the Fe–Fe pairs at 3.33 Å, all of the Fe–V pairs at 3.82 Å, none of the Fe–Fe pairs at 5.78 Å and none of the Fe–V pairs at 6.38 Å", "energy_meV_per_magnetic_atom": -1.1}, {"order": "the ground state's order (spins opposed in all of the Fe–V pairs at 2.87 Å, none of the Fe–Fe pairs at 3.33 Å, all of the Fe–V pairs at 3.82 Å, none of the Fe–Fe pairs at 5.78 Å and all of the Fe–V pairs at 6.38 Å)", "energy_meV_per_magnetic_atom": 0}]}, "structure": {"cell": {"a": 12.999, "b": 3.359, "c": 5.803, "beta": 112.02}, "sites": [["Fe", "2a", 0, 0, 0], ["V", "2a", 0.4899, 0, 0.5878], ["Se", "2a", 0.1, 0, 0.4524], ["Se", "2a", 0.3926, 0, 0.1125], ["Se", "2a", 0.6322, 0, 0.987], ["Se", "2a", 0.8555, 0, 0.5949]], "relaxed_in": "r²SCAN+rVV10", "starting_structure": "a guess, made by putting other elements into another crystal's structure, and relaxing or resizing it with learned potentials"}, "ground_state": {"method": "r²SCAN+rVV10", "program": "dft", "energy_above_hull_meV_per_atom": 45}, "notes_on_the_results": {"notes": ["By their coarse meshes of k-points, the list's energies can be several meV off.", "The polarisation is averaged over about 0.1 eV, and is negative since it favours the minority spin.", "The magnetic order is undecided, since the lowest states are too close to rank with confidence. One of them has opposed spins and no net moment, and the values are for another. Spins are opposed in all of the Fe–V pairs at 2.89 Å and in none of the Fe–Fe pairs at 3.36 Å.", "This is the lowest state found from 24 collinear starts. The list's distances and energies, per Fe or V atom, are from rougher runs with fewer k-points, on the structure to which parallel spins first relaxed. The differences below zero are too small for those runs to tell, and weren't followed up. Some spins of a parallel start turned over by themselves, so there is no relaxed parallel state to compare with. The list leaves out further states, from +32 up."]}}